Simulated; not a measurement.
{"formula": "Ca3WN3", "space_group": "Cmcm", "property": "plasma frequency and Fermi velocity", "method": {"name": "r²SCAN", "program": "The DFT code and BoltzTraP2 26.3.1", "known_error": "In our tests on 28 metals, its plasma frequencies missed the measured ones by 13% in the median and were mostly too high, most of all in the magnets Fe and FeSn, at 1.7 and 2.6 times the measured."}, "notes": ["BoltzTraP2 interpolated the bands from 2736 irreducible k-points. The sums over the Fermi surface are at 300 K, without spin–orbit coupling. The plasma frequency is Drude's, unscreened. All electrons are taken to have one mean free path λ, which isn't calculated. Correlations that make electrons heavier are left out.", "These are the figures of the magnetic order that is given, and can change much with that order."], "caution": "The crystal's structure or ground state is in some doubt; see the notes after the results.", "structure": {"cell": {"a": 8.582, "b": 10.424, "c": 5.167}, "sites": [["Ca", "4c", 0, 0.11, 0.25], ["Ca", "8g", 0.2132, 0.3873, 0.25], ["W", "4c", 0, 0.694, 0.25], ["N", "4c", 0, 0.8741, 0.25], ["N", "8g", 0.2011, 0.6209, 0.25]], "relaxed_in": "r²SCAN", "starting_structure": "a guess, made by putting other elements into another crystal's structure, and relaxing or resizing it with learned potentials"}, "values": {"plasma_frequency_eV": 1.78, "rms_fermi_velocity_1e5_m_per_s": 2.39, "resistivity_times_mean_free_path_1e-16_ohm_m2": 42.1, "lowest_plasma_frequency_eV": 1.21, "highest_plasma_frequency_eV": 2.48, "resistivity_times_mean_free_path_along_best_axis_1e-16_ohm_m2": 25.2, "resistivity_times_mean_free_path_along_worst_axis_1e-16_ohm_m2": 66.7, "spin_polarisation_of_current_percent": 36}, "ground_state": {"method": "r²SCAN", "program": "dft", "energy_above_hull_meV_per_atom": 22, "magnetic_order": "ferromagnetic", "kind_of_order_is_decided_in_this_method": false}, "notes_on_the_results": {"notes": ["The plasma frequency is 2.48 eV along c, 1.39 along a and 1.21 along b, with a root mean square of 1.78.", "The resistivity times λ is 25.2 × 10⁻¹⁶ Ω m² along c, 60.3 along a and 66.7 along b, with a harmonic mean of 42.1.", "The mean plasma frequency is 1.47 eV for the majority spin and 1.01 eV for the minority spin, which add in squares. In these sums the two spins have 0.22 and 0.13 states per eV and atom, with root-mean-square velocities of 2.51 and 2.19 × 10⁵ m/s. With one relaxation time, the current's spin polarisation is 36%, in favour of the majority spin.", "The remaining notes are on the crystal's structure and ground state.", "Learned potentials relaxed some other structures of this formula and put them higher, and DFT didn't calculate them, so one may still be lower.", "The magnetic order is undecided, since a rougher run with opposed spins, which are slight within the atomic spheres, ended near or below parallel spins and wasn't followed up. DFT often gives a metal weak moments that the real one lacks, so this one's may not be real."]}, "run_times": {"this_property": ["r²SCAN single point with band energies, 11 runs (14 atoms, 360 k-points, spin-polarised): from 21 s (bands at 64 k-points) to 1.9 min (bands at 912 k-points) on 16 vCPUs (AMD EPYC), summing to 8.4 min.", "BoltzTraP2, band interpolation and Boltzmann transport, 5 runs (14 atoms, 8 bands): from 3 s (64 irreducible k-points) to 49 s (2,736 irreducible k-points) on 4 vCPUs (AMD EPYC), summing to 66 s.", "Together these used 2.3 vCPU-hours."]}}